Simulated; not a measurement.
{"material": "Cmcm ZrSi₂(010) on Ama2 Sr₂GeSe₄(100)", "family": "metals on semiconductors and insulators", "design": {"substrate": "Sr2GeSe4", "film": "ZrSi2", "fit": 1}, "method": "One abrupt interface between two stoichiometric slabs in vacuum, at 0 K, with the film strained to the substrate. Indices are on the axes of each space group's standard setting. Each crystal was relaxed beforehand in r²SCAN+rVV10 in VASP. The learned potential PET-MAD ranked its faces and endings, and with D3 chose the arrangement, and but for magnetic metals and some other magnets set the film's thinning and inner displacements and each slab's far face, which DFT holds as they are. r²SCAN+rVV10 in our DFT code (PAW, 480 eV, dipole correction) relaxed up to 6 Å on each side of the interface, and the same atoms of each slab alone, for up to three pairs of endings. The values are those of the pair with the highest work of separation less the cost of its two cuts, which is the potential's less what the bare slabs gain in DFT. Band edges are those of the unstrained bulk crystals in HSE06, plus any spin–orbit shift from r²SCAN in VASP, lined up by the atoms' potentials in each slab's middle, and followed to the interface along any field there.", "check_against_measurements": {"summary": "The barriers were compared with published measurements on 249 pairs, whatever face was measured and with a pair's two barriers related by its measured gap, and were 0.45 eV off for electrons and 0.53 for holes (root mean square), with the largest misses on wide gaps. Their differences between two substrates under one metal beat predicting none, though for electrons only narrowly without the gaps of over 5 eV, but those between two metals on one substrate didn't: they were 0.44 eV off against 0.38, though 70% of those measured at 0.2 eV or more had the right sign. The works were compared with those of 62 pairs, mostly from liquid drops on ceramics or glass and then raised by 28% (the median by which the solid metals' calculated surface energies exceed their liquids' measured surface tensions), and were 0.76 J/m² too high on average, most of all on nitrides, SiC and diamond, and their differences were worse than predicting none (1.04 against 0.54 J/m²). The dipole is unchecked. Where two metals' barriers were calculated to differ by 0.65 eV or more, the measured difference was typically a third of that, so a ranking of metals is the calculation's, and may not hold in real contacts. The 25 electron barriers that were calculated at 0.6 eV or less, with 1.5 eV or more for holes, were 0.5 eV too low on average. About a fifth of the library was added after this comparison: most of its magnets, ordered alloys and semimetals, every crystal of over 24 atoms, and those with Pr, Nd or a noble gas. Eleven electron barriers with those metals, seven of them Cr's, were then 0.77 eV off, or 0.43 without Cr on BN, which was 2.2 eV too low. Three more were stopped unfinished.", "properties": {"electron barrier": {"bar": "missed, with an error in a change of substrate of 0.63 eV, against a bar of 0.40 and 1.31 for predicting no change", "least_change_taken_as_resolved": "0.65 eV"}, "hole barrier": {"bar": "missed, with an error in a change of substrate of 0.80 eV, against a bar of 0.40 and 1.71 for predicting no change", "least_change_taken_as_resolved": "0.8 eV"}}, "failed": {"a barrier's change between two metals on one substrate": "an error of 0.44 eV, against a bar of 0.40 and 0.38 for predicting no change", "work of separation": "an error in a change of 1.04 J/m², against a bar of 0.45 and 0.54 for predicting no change"}}, "known_limit": "Against measurements of liquid metals on crystals with a gap, this method's works of separation did worse than predicting no change. They are those of ideal, clean faces, and can be many times the measured ones, above all on diamond, SiC and nitrides.", "warnings": ["Nothing tests how far the two crystals would react in time, or whether this interface could be grown. Other faces, endings or oxygen contents can give very different values."], "caution": "Some of these results are doubtful; see the notes after them.", "substrate": {"formula": "Sr2GeSe4", "space_group": "Ama2", "lattice_lengths_A": [10.294, 10.559, 7.439], "face": "(100)", "cells_in_the_ending": 2, "outer_planes_before_relaxing": "Sr, Se₂ at 0.6 Å, Sr₂Ge₂Se₄ at 2.6 Å", "on_the_relaxed_bare_face": "each element's outermost atom lies at a depth of 0.0 Å for Sr, 0.2 Å for Se and 2.1 Å for Ge", "hse06_gap_eV": 2.63, "r2scan_rvv10_gap_without_spin_orbit_coupling_eV": 2.13, "spin_orbit_coupling_included": true, "bare_ionisation_energy_eV": 5.09, "bare_electron_affinity_eV": 2.46}, "film": {"formula": "ZrSi2", "space_group": "Cmcm", "lattice_lengths_A": [3.682, 14.811, 3.664], "face": "(010)", "cells_in_the_ending": 1, "outer_planes_before_relaxing": "Zr, Si at 0.8 Å, Si at 2.3 Å", "on_the_relaxed_bare_face": "each element's outermost atom lies at a depth of 0.0 Å for Zr and 0.4 Å for Si", "note": "The lattice lengths are the unstrained crystal's, and the bare levels the strained film's.", "bare_work_function_eV": 3.4}, "fit": "6 cells of ZrSi₂(010) on 2 of Sr₂GeSe₄(100), with [100] along [001], in 78.6 Å² and 128 atoms; the film is strained by +1.0% and −3.9% in the plane and +1.3% along its normal", "values": {"electron_barrier_eV": 0.6, "hole_barrier_eV": 2.03, "work_of_separation_J_per_m2": 1.58, "shortest_distance_across_A": 2.64, "interface_dipole_eV": 0.34}, "standard_errors": {}, "definitions": {"electron_barrier_eV": "The substrate's conduction edge less the Fermi level.", "hole_barrier_eV": "The Fermi level less the substrate's valence edge.", "work_of_separation_J_per_m2": "The energy to part the interface into two relaxed slabs, with the film still strained.", "shortest_distance_across_A": "The shortest distance between an atom of the substrate and one of the film.", "interface_dipole_eV": "How far joining raises the film's levels against the substrate's, from where a common vacuum level puts them."}, "search": ["the learned potential PET-MAD, with D3's dispersion, relaxed 30 placings of 3 pairs of endings, and has a work of separation of 1.56 J/m² for this one", "Sr₂GeSe₄(100) is made neutral by a partly filled outer plane, and ends, before relaxing and in 2 cells of its face, in Sr, Se₂ at 0.6 Å, Sr₂Ge₂Se₄ at 2.6 Å", "ZrSi₂ ends, before relaxing and in one cell of its face, in Zr, Si at 0.8 Å, Si at 2.3 Å"], "other_endings": ["in the same DFT with ZrSi₂ ending in Si, Zr at 0.8 Å, Si₂ at 2.9 Å, which ranks 0.88 J/m² behind: electron barrier 0.53 eV, hole barrier 2.10 eV, dipole +1.35 eV and work of separation 0.59 J/m², with a bare work function of 4.34 eV for ZrSi₂ and Si–Se nearest across (its joined cell's furthest atom, of Si, moved 0.94 Å)", "in the same DFT with ZrSi₂ ending in Si₂, Zr at 2.1 Å, Si at 2.9 Å, which ranks 1.00 J/m² behind: electron barrier 0.78 eV, hole barrier 1.86 eV, dipole +2.22 eV and work of separation 0.58 J/m², with a bare work function of 5.45 eV for ZrSi₂ and Si–Se nearest across (its joined cell's furthest atom, of Sr, moved 0.55 Å)"], "bonding": "shortest distance across 2.64 Å (Zr–Se, the film's atom first); contacts within 1.17 times their covalent radii and 0.7 Å of both atoms' shortest: Zr–Se 15.3 per nm² at 2.64–3.07 Å, Si–Se 1.3 per nm² at 2.66 Å, Zr–Ge 2.5 per nm² at 2.99–3.07 Å, Si–Sr 1.3 per nm² at 3.25 Å", "structure": {"cell_A": [[4.284, 6.081, 0.0], [-8.632, 6.081, 0.0], [0.0, 0.0, 48.0]], "symbols": "Sr Se Se Sr Ge Se Se Sr Ge Se Se Se Se Sr Sr Se Se Sr Ge Se Se Sr Ge Se Se Se Se Sr Sr Se Se Sr Ge Se Se Sr Ge Se Se Se Se Sr Sr Se Se Sr Ge Se Se Sr Ge Se Se Se Se Sr Si Si Zr Si Si Zr Si Si Zr Si Si Zr Si Si Zr Si Si Zr Si Si Zr Si Si Zr Si Si Zr Si Si Zr Si Si Zr Si Si Zr Si Si Zr Si Si Zr Si Si Zr Si Si Zr Si Si Zr Si Si Zr Si Si Zr Si Si Zr Si Si Zr Si Si Zr Si Si Zr Si Si Zr", "substrate_atoms": 56, "positions_from_the_learned_potential_A": [[-8.51, 6.02, 6.87], [-5.49, 6.53, 7.18], [1.46, 6.85, 7.11], [0.64, 4.69, 9.17], [-4.46, 7.77, 8.92], [0.23, 1.73, 9.11], [-4.86, 10.13, 9.0], [-5.51, 4.27, 9.39], [-2.15, 1.95, 9.04], [-2.14, 7.58, 8.66], [-2.49, 4.26, 8.89], [-5.17, 6.9, 11.01], [1.23, 7.05, 11.01], [-4.35, 12.15, 11.56], [-2.14, 6.19, 11.48], [-0.35, 3.5, 12.18], [-2.53, 9.58, 12.18], [-4.61, 8.29, 14.13], [0.35, 4.64, 14.13], [-7.17, 6.77, 14.13], [2.68, 5.08, 14.13], [-2.43, 2.21, 14.13], [-6.11, 4.64, 14.13], [-0.72, 6.77, 14.13], [-3.78, 5.08, 14.13], [-0.35, 3.5, 16.08], [-2.53, 9.58, 16.08], [-8.63, 6.08, 16.71], [-2.17, 6.08, 16.71], [-5.22, 6.93, 17.33], [1.24, 6.93, 17.33], [0.73, 4.53, 19.28], [-4.38, 7.97, 19.28], [0.15, 1.6, 19.28], [-4.75, 10.32, 19.28], [-5.73, 4.53, 19.28], [-2.21, 1.89, 19.28], [-2.02, 7.69, 19.28], [-2.57, 4.23, 19.28], [-5.22, 6.93, 21.23], [1.24, 6.93, 21.23], [-8.48, 6.18, 21.8], [-2.12, 6.24, 21.78], [0.31, 3.17, 22.81], [-3.08, 9.64, 22.71], [-5.63, 8.44, 24.18], [-0.0, 4.08, 25.19], [-5.61, 5.85, 26.18], [2.15, 4.97, 25.99], [-2.42, 1.84, 24.19], [-1.58, 9.79, 24.68], [0.03, 8.12, 26.63], [-3.59, 4.46, 23.52], [-0.09, 1.77, 26.12], [-3.55, 8.8, 26.32], [-2.45, 6.0, 25.76], [-6.18, 8.38, 41.13], [-0.05, 1.78, 41.1], [1.01, 3.31, 38.92], [-7.25, 6.85, 38.19], [2.08, 4.83, 36.6], [-6.18, 8.38, 35.79], [-5.11, 9.9, 33.65], [1.01, 3.31, 33.62], [-0.04, 1.83, 31.47], [-6.2, 8.38, 30.55], [1.0, 3.3, 28.95], [-5.1, 9.89, 28.26], [-4.04, 11.42, 41.13], [2.09, 4.83, 41.1], [3.15, 6.35, 38.92], [-5.11, 9.89, 38.19], [-0.06, 1.79, 36.6], [-4.04, 11.42, 35.79], [-7.25, 6.86, 33.65], [3.15, 6.35, 33.62], [2.05, 4.79, 31.46], [-4.07, 11.44, 30.77], [3.18, 6.33, 29.13], [-7.23, 6.83, 28.25], [-0.43, 4.32, 41.13], [-2.93, 3.81, 41.1], [-1.87, 5.33, 38.92], [-1.5, 2.8, 38.19], [-0.8, 6.86, 36.6], [-0.43, 4.32, 35.79], [0.64, 5.84, 33.65], [-1.87, 5.34, 33.62], [-2.91, 3.82, 31.5], [-0.46, 4.34, 30.46], [-1.89, 5.33, 28.81], [0.7, 5.9, 28.31], [1.72, 7.36, 41.13], [-0.79, 6.85, 41.1], [0.28, 8.37, 38.92], [0.64, 5.84, 38.19], [-2.94, 3.81, 36.6], [1.71, 7.36, 35.79], [-1.5, 2.8, 33.65], [0.28, 8.38, 33.62], [-0.8, 6.83, 31.49], [1.75, 7.33, 30.75], [0.3, 8.38, 29.34], [-1.56, 2.73, 28.3], [-3.3, 6.35, 41.13], [-5.81, 5.84, 41.1], [-4.74, 7.36, 38.92], [-4.38, 4.83, 38.19], [-3.67, 8.88, 36.6], [-3.31, 6.35, 35.79], [-2.23, 7.87, 33.65], [-4.74, 7.36, 33.62], [-5.81, 5.88, 31.48], [-3.27, 6.31, 30.55], [-4.75, 7.35, 29.06], [-2.18, 7.97, 28.5], [-1.16, 9.39, 41.13], [-3.67, 8.88, 41.1], [-2.6, 10.4, 38.92], [-2.23, 7.87, 38.19], [-5.82, 5.84, 36.6], [-1.16, 9.39, 35.79], [-4.38, 4.83, 33.65], [-2.6, 10.4, 33.62], [-3.71, 8.86, 31.48], [-1.17, 9.41, 30.8], [-2.64, 10.44, 29.23], [-4.47, 4.74, 28.43]], "relaxed_positions_A": [[-8.51, 6.02, 6.87], [-5.49, 6.53, 7.18], [1.46, 6.85, 7.11], [0.64, 4.69, 9.17], [-4.46, 7.77, 8.92], [0.23, 1.73, 9.11], [-4.86, 10.13, 9.0], [-5.51, 4.27, 9.39], [-2.15, 1.95, 9.04], [-2.14, 7.58, 8.66], [-2.49, 4.26, 8.89], [-5.17, 6.9, 11.01], [1.23, 7.05, 11.01], [-4.35, 12.15, 11.56], [-2.14, 6.19, 11.48], [-0.35, 3.5, 12.18], [-2.53, 9.58, 12.18], [-4.61, 8.29, 14.13], [0.35, 4.64, 14.13], [-7.17, 6.77, 14.13], [2.68, 5.08, 14.13], [-2.43, 2.21, 14.13], [-6.11, 4.64, 14.13], [-0.72, 6.77, 14.13], [-3.78, 5.08, 14.13], [-0.35, 3.5, 16.08], [-2.53, 9.58, 16.08], [-8.63, 6.08, 16.71], [-2.17, 6.08, 16.71], [-5.22, 6.93, 17.33], [1.24, 6.93, 17.33], [0.73, 4.53, 19.28], [-4.38, 7.97, 19.28], [0.15, 1.6, 19.28], [-4.75, 10.32, 19.28], [-5.73, 4.53, 19.28], [-2.21, 1.89, 19.28], [-2.02, 7.69, 19.28], [-2.57, 4.23, 19.28], [-5.22, 6.93, 21.23], [1.24, 6.93, 21.23], [-8.44, 6.35, 21.82], [-1.92, 5.9, 21.72], [0.11, 3.39, 22.49], [-3.31, 9.78, 22.88], [-6.0, 8.8, 24.28], [-0.29, 4.41, 26.11], [-5.74, 5.94, 26.18], [2.06, 5.15, 26.16], [-2.25, 2.24, 24.13], [-1.7, 9.87, 24.75], [0.22, 8.38, 26.81], [-3.86, 4.58, 23.45], [-0.04, 1.92, 26.21], [-3.72, 8.94, 26.42], [-2.69, 6.32, 25.55], [-6.18, 8.46, 41.3], [-0.05, 1.86, 41.27], [1.01, 3.38, 39.08], [-7.25, 6.93, 38.35], [2.08, 4.91, 36.76], [-6.18, 8.45, 35.95], [-5.11, 9.97, 33.81], [1.01, 3.39, 33.78], [-0.05, 1.91, 31.62], [-6.19, 8.45, 30.73], [1.01, 3.39, 29.17], [-5.14, 9.97, 28.4], [-4.04, 11.5, 41.3], [2.09, 4.9, 41.27], [3.15, 6.42, 39.08], [-5.11, 9.97, 38.35], [-0.06, 1.87, 36.76], [-4.04, 11.5, 35.95], [-7.25, 6.93, 33.81], [3.15, 6.43, 33.78], [2.04, 4.88, 31.62], [-4.05, 11.51, 30.92], [3.19, 6.43, 29.29], [-7.23, 6.96, 28.35], [-0.43, 4.4, 41.3], [-2.93, 3.89, 41.27], [-1.87, 5.41, 39.08], [-1.5, 2.88, 38.35], [-0.8, 6.93, 36.76], [-0.43, 4.4, 35.95], [0.64, 5.92, 33.81], [-1.87, 5.41, 33.78], [-2.93, 3.89, 31.67], [-0.54, 4.48, 30.58], [-1.91, 5.44, 28.59], [0.69, 5.98, 28.46], [1.72, 7.44, 41.3], [-0.79, 6.93, 41.27], [0.28, 8.45, 39.08], [0.64, 5.92, 38.35], [-2.94, 3.89, 36.76], [1.71, 7.44, 35.95], [-1.5, 2.88, 33.81], [0.28, 8.46, 33.78], [-0.79, 6.93, 31.67], [1.75, 7.42, 30.9], [0.29, 8.46, 29.46], [-1.52, 2.83, 28.44], [-3.3, 6.43, 41.3], [-5.81, 5.92, 41.27], [-4.74, 7.44, 39.08], [-4.38, 4.91, 38.35], [-3.67, 8.96, 36.76], [-3.31, 6.43, 35.95], [-2.23, 7.95, 33.81], [-4.74, 7.44, 33.78], [-5.79, 5.94, 31.62], [-3.19, 6.33, 30.59], [-4.75, 7.43, 29.2], [-2.21, 8.05, 28.58], [-1.16, 9.47, 41.3], [-3.67, 8.96, 41.27], [-2.6, 10.48, 39.08], [-2.23, 7.95, 38.35], [-5.82, 5.92, 36.76], [-1.17, 9.47, 35.95], [-4.38, 4.91, 33.81], [-2.6, 10.48, 33.78], [-3.69, 8.93, 31.62], [-1.19, 9.5, 30.89], [-2.65, 10.53, 29.32], [-4.46, 4.84, 28.48]], "largest_force_eV_per_A": 0.079}, "notes_on_the_results": {"warnings": ["Sr₂GeSe₄'s bare levels, and so the dipole, are those of its partly filled plane, and may be far from a real surface's. So may the line-up, where the crystals hardly bond.", "The joined cell has rearranged, moving an atom of Se in Sr₂GeSe₄ by 3.0 Å, and another search could end elsewhere.", "The crystals have begun to react or mix, and the values include that. These atoms have lost at least half of their shortest bonds to their own crystal, and are bonded to the other: 1 Ge of Sr₂GeSe₄ (from Se to Zr) and 1 Se of Sr₂GeSe₄ (from Ge to Si)."]}, "run_times": ["structure search with the learned potential PET-MAD and D3 (128 atoms): 289 s on 16 vCPUs (Intel Xeon).", "r²SCAN+rVV10 potentials and edges of a bulk crystal in our DFT code (14 atoms): 10 s on 16 vCPUs (AMD EPYC).", "HSE06 band edges of a bulk crystal in our DFT code (14 atoms): 34 s on 16 vCPUs (AMD EPYC).", "r²SCAN+rVV10 relaxation of a slab in our DFT code, 7 runs (56 to 128 atoms): 43 to 469 s each on 16 vCPUs (AMD EPYC, Intel Xeon).", "r²SCAN+rVV10 single point of a slab in our DFT code, 7 runs (56 to 128 atoms): 61 to 721 s each on 16 vCPUs (Intel Xeon)."]}